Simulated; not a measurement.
{"series": "Pairs of a vacancy of Ga with a defect on a site of Ga in wurtzite GaN, at the charge 0", "what_changes": "the partner", "about": "These values are gathered from the members' own records, and the series may have further members that aren't given here. A pair of members is compared in the methods that have both. The methods disagree on it if two put it in opposite orders, each by more than any stated margin, and it's otherwise too close to tell if one is within that margin. Signs are counted likewise. A percentage is null where the mean size is within the margin. Agreement between methods doesn't show that they're right.", "quantities": [{"quantity": "the relaxation volume, in Å³", "methods_and_checks": ["Plane-wave PAW DFT, from supercells' stresses, with each method on its own lattice. Against measurements, and as a share of their mean size, HSE06 missed the volumes of 12 dopants in Si, Ge, GaAs and diamond by 20% on average, the pressure shifts of 16 levels in Si, Ge, GaAs and InP by 19%, and the traceless dipoles of 6 defects in Si and diamond by 26%, with every clear sign right. Most of those levels' shifts are largely the band's own. No other host was checked, and so no oxide or nitride."], "members": [{"member": "B on a site of Ga", "HSE06": -9.8, "DD-r²SCAN": -9.3, "r²SCAN": -10.4}, {"member": "Fe on a site of Ga", "HSE06": 3.6, "DD-r²SCAN": 3.8, "r²SCAN": 2.1}, {"member": "Ge on a site of Ga", "HSE06": 1.6, "DD-r²SCAN": 1.4, "r²SCAN": 0.8}, {"member": "Mn on a site of Ga", "HSE06": 3.1, "DD-r²SCAN": 3.2, "r²SCAN": 1.8}, {"member": "Sc on a site of Ga", "HSE06": 9.1, "DD-r²SCAN": 9.0, "r²SCAN": 7.9}, {"member": "Si on a site of Ga", "HSE06": -2.5, "DD-r²SCAN": -2.5, "r²SCAN": -3.5}, {"member": "Sn on a site of Ga", "HSE06": 8.5, "DD-r²SCAN": 8.2, "r²SCAN": 7.9}], "agreement": {"margin": 0.7, "all methods": {"on_each_member's_sign": {"agree": 7, "disagree": 0}, "on_each_pair's_order": {"agree": 19, "disagree": 0, "too_close_to_tell": 2}}, "DD-r²SCAN against HSE06": {"on_each_member's_sign": {"agree": 7, "disagree": 0}, "on_each_pair's_order": {"agree": 19, "disagree": 0, "too_close_to_tell": 2}, "mean_difference": 0.0286, "mean_absolute_difference_as_percent_of_the_mean_size": 3.7, "mean_absolute_difference_in_changes_between_members_as_percent_of_their_mean_size": 4.2}, "r²SCAN against HSE06": {"on_each_member's_sign": {"agree": 7, "disagree": 0}, "on_each_pair's_order": {"agree": 19, "disagree": 0, "too_close_to_tell": 2}, "mean_difference": -1.0, "mean_absolute_difference_as_percent_of_the_mean_size": 18.3, "mean_absolute_difference_in_changes_between_members_as_percent_of_their_mean_size": 5.6}}}]}